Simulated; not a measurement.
{"material": "amorphous Si₉₄La₆ oxide", "family": "silicate, aluminate and oxynitride glasses", "design": {"Al": 0, "Mg": 0, "Sr": 0, "La": 6, "Y": 0, "Sc": 0, "Ta": 0, "Ti": 0, "nitrogen": 0}, "nominal_atomic_percent": {"Si": 31.65, "La": 2.02, "O": 66.33}, "method": "One small cell of this glass, which a learned potential quenched from the melt. r²SCAN in the DFT code relaxed the atoms without spin, in a cell whose volume the potential had set, and HSE06 was run on the result. A gap lies between a cell's highest filled and lowest empty levels at Γ, so tail and defect states count. The formation energy is from the elements' crystals and O₂ and N₂ molecules, with no correction. The quench is many orders of magnitude faster than any real melt's, and the glass has no hydrogen or pores, so a deposited film may be denser or lighter. This composition may crystallise or unmix when it is really melted.", "check_against_measurements": "None of these values has been checked against measurements.", "atoms_in_the_cell": {"La": 2, "O": 53, "Si": 25}, "shows_crystalline_order": false, "formation_energy_ev_per_atom": -2.966, "r2scan_gap_ev": 4.877, "hse06_gap_ev": 6.169, "relaxation": {"converged": true, "steps": 9, "energy_change_ev": -0.099, "largest_force_left_ev_per_angstrom": 0.022}, "structure_from_the_learned_potential": {"cubic_cell_side_angstrom": 10.682, "positions_angstrom": {"La": [[2.917, 0.921, 6.46], [7.398, 6.441, 5.676]], "O": [[1.858, 7.951, 3.046], [7.435, 10.563, 5.352], [10.43, 4.231, 0.669], [2.567, 6.375, 1.121], [5.892, 8.627, 4.445], [2.562, 3.117, 5.37], [8.64, 8.532, 9.302], [2.814, 5.337, 6.131], [4.043, 4.834, 2.577], [3.776, 0.397, 0.285], [4.709, 7.33, 2.425], [6.325, 1.043, 0.614], [3.884, 9.689, 3.138], [5.106, 5.432, 6.296], [8.583, 0.603, 9.052], [0.848, 1.506, 4.845], [10.673, 10.016, 10.018], [10.615, 3.823, 5.546], [6.363, 8.857, 6.971], [4.377, 3.095, 7.199], [0.467, 7.892, 0.779], [8.01, 4.352, 6.002], [4.71, 9.623, 8.959], [8.594, 3.245, 9.77], [9.026, 7.094, 7.105], [8.759, 2.089, 4.826], [0.341, 5.954, 2.559], [4.007, 7.82, 7.075], [9.132, 4.124, 2.936], [8.409, 10.14, 0.696], [7.501, 6.176, 3.401], [4.705, 2.558, 9.861], [6.216, 9.43, 1.933], [3.724, 5.777, 8.629], [9.283, 2.45, 7.362], [0.379, 7.687, 8.835], [6.732, 2.19, 8.154], [2.435, 8.958, 10.078], [0.988, 3.489, 3.094], [7.662, 0.733, 2.868], [4.819, 3.428, 4.547], [7.965, 5.165, 0.874], [1.716, 9.818, 4.88], [5.995, 4.57, 8.884], [6.532, 3.822, 2.597], [9.718, 10.397, 4.171], [9.292, 5.84, 9.436], [4.487, 2.352, 1.955], [2.593, 0.45, 8.559], [5.862, 7.216, 8.917], [4.977, 5.807, 0.32], [4.801, 0.004, 5.831], [1.333, 10.575, 2.67]], "Si": [[8.362, 0.646, 4.301], [1.084, 3.131, 4.677], [5.157, 5.832, 9.422], [3.816, 6.201, 7.045], [4.08, 6.103, 1.611], [3.342, 10.241, 9.65], [9.116, 3.224, 5.935], [9.471, 7.263, 8.623], [3.973, 4.066, 5.819], [5.222, 8.423, 8.039], [8.307, 2.136, 8.611], [2.329, 9.434, 3.352], [0.851, 8.638, 10.062], [10.579, 4.424, 2.288], [4.989, 3.572, 2.934], [6.08, 9.775, 5.633], [7.158, 0.003, 1.522], [9.046, 9.996, 9.904], [0.572, 0.115, 4.111], [5.208, 8.743, 2.959], [5.436, 3.088, 8.499], [1.284, 7.031, 1.85], [9.07, 4.631, 10.483], [4.812, 1.625, 0.526], [7.748, 4.897, 2.484]]}}, "structure_relaxed_by_dft": {"cubic_cell_side_angstrom": 10.682, "positions_angstrom": {"La": [[2.93, 0.901, 6.438], [7.391, 6.4, 5.693]], "O": [[1.921, 7.9, 3.055], [7.48, 10.556, 5.407], [10.422, 4.218, 0.693], [2.595, 6.359, 1.103], [5.934, 8.674, 4.406], [2.565, 3.103, 5.363], [8.65, 8.544, 9.337], [2.777, 5.317, 6.157], [4.111, 4.864, 2.57], [3.808, 0.398, 0.282], [4.719, 7.367, 2.402], [6.339, 1.103, 0.611], [3.873, 9.699, 3.183], [5.079, 5.436, 6.289], [8.565, 0.606, 9.087], [0.866, 1.486, 4.799], [10.665, 10.033, 10.053], [10.617, 3.773, 5.576], [6.347, 8.835, 6.945], [4.371, 3.092, 7.199], [0.508, 7.906, 0.795], [8.014, 4.319, 5.994], [4.702, 9.631, 8.936], [8.608, 3.256, 9.748], [9.008, 7.078, 7.145], [8.776, 2.078, 4.804], [0.355, 5.953, 2.551], [3.969, 7.814, 7.077], [9.142, 4.166, 2.983], [8.41, 10.155, 0.736], [7.421, 6.135, 3.403], [4.698, 2.576, 9.856], [6.149, 9.482, 1.872], [3.712, 5.779, 8.626], [9.257, 2.393, 7.348], [0.375, 7.711, 8.852], [6.724, 2.193, 8.171], [2.427, 9.004, 10.069], [0.988, 3.506, 3.112], [7.592, 0.724, 2.903], [4.818, 3.465, 4.547], [7.958, 5.117, 0.895], [1.696, 9.799, 4.872], [5.996, 4.582, 8.861], [6.565, 3.737, 2.601], [9.714, 10.404, 4.106], [9.305, 5.862, 9.493], [4.465, 2.37, 1.947], [2.617, 0.495, 8.549], [5.85, 7.213, 8.872], [5.018, 5.828, 0.3], [4.829, 0.017, 5.805], [1.316, 10.497, 2.64]], "Si": [[8.363, 0.635, 4.306], [1.086, 3.116, 4.682], [5.148, 5.841, 9.398], [3.794, 6.196, 7.043], [4.112, 6.121, 1.59], [3.348, 10.269, 9.632], [9.113, 3.198, 5.939], [9.469, 7.264, 8.644], [3.962, 4.077, 5.831], [5.199, 8.424, 8.014], [8.299, 2.13, 8.621], [2.322, 9.401, 3.359], [0.847, 8.66, 10.077], [10.574, 4.425, 2.301], [5.008, 3.571, 2.934], [6.097, 9.778, 5.629], [7.136, 0.032, 1.519], [9.044, 10.003, 9.935], [0.573, 0.093, 4.073], [5.206, 8.777, 2.948], [5.435, 3.101, 8.494], [1.317, 7.012, 1.844], [9.07, 4.626, 10.499], [4.813, 1.652, 0.519], [7.735, 4.869, 2.502]]}}, "run_times": ["a learned potential's quench at 7 K/ps in LAMMPS, 4 melts to a run, 4 runs (401 atoms): 3,170 to 3,209 s each on 4 vCPUs (Intel Xeon).", "a learned potential's quench of 6 small cells in LAMMPS (80 atoms): 257 s on 4 vCPUs (Intel Xeon).", "r²SCAN relaxation, 6 runs (80 atoms): 21 to 40 s each on 16 vCPUs (AMD EPYC, Intel Xeon).", "r²SCAN single point, 6 runs (80 atoms): 5 to 11 s each on 16 vCPUs (AMD EPYC, Intel Xeon).", "HSE06 single point, 6 runs (80 atoms): 14 to 25 s each on 16 vCPUs (AMD EPYC)."]}